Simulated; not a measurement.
{"property": "how strain changes a point defect's energies", "host": "β-Ga2O3", "formula": "Ga2O3", "defect": "Be on a site of Ga", "symbol": "Be_Ga", "method": "Plane-wave PAW DFT, in a supercell of 170 sites with one k-point away from Γ, Gaussian smearing of 0.01 eV and no symmetry, at 0 K and without vibrations, dispersion or spin–orbit coupling. Each charge starts from its own lowest site, structure and spin, which a search of many sites, rebonded shapes and random moves had found in r²SCAN and HSE06, without strain and with an older build. HSE06 relaxed the atoms to 0.005 eV/Å without strain, and to 0.01 at each strain of the series. DD-r²SCAN and r²SCAN each moved the atoms again, without strain. Each method has its own lattice and elastic constants, and its cutoff's middle is 510 eV in HSE06, 570 eV in DD-r²SCAN and 570 eV in r²SCAN. DD-r²SCAN is a dielectric-dependent global hybrid on r²SCAN, whose 26.5% of exact exchange is the inverse of r²SCAN's optical permittivity. G₀W₀ gives only the slope of the host's gap, on r²SCAN's orbitals and lattice and among 4×2×2 k-points, and warned that its gap or screening isn't converged. Each relaxed cell was searched for lower electronic states, with an open shell's net spin held. A strained one starts from the unstrained structure and magnetic order, so another form may come lower under strain. Dipoles come from the stress less the perfect supercell's, averaged over the defect's own symmetry. Charged formation energies have Kumagai and Oba's correction, with r²SCAN's static permittivity and its slope in the strain. Their dipoles take the band edge's own slope, in place of the program's estimated offset.", "known_error": "Against measurements, and as a share of their mean size, HSE06 missed the volumes of 12 dopants in Si, Ge, GaAs and diamond by 20% on average, the pressure shifts of 16 levels in Si, Ge, GaAs and InP by 19%, and the traceless dipoles of 6 defects in Si and diamond by 26%, with every clear sign right. Most of those levels' shifts are largely the band's own. No other host was checked, and so no oxide or nitride.", "definitions": "Strain and stress are positive in tension. The conventional cell's a lies along x and its b in the plane of x and y, and tensors are listed as xx, yy, zz, yz, xz and xy. The elastic dipole is minus the formation energy's slope in the strain, with the atoms' chemical potentials fixed. The relaxation volume is that energy's slope in the pressure, where 1 Å³ is 6.24 meV/GPa. It's the crystal's change of volume at a fixed number of sites. An atom's listed neighbours are only its nearest, and may leave out bonds that are over about a tenth longer. A charged defect's values depend on where its electrons go, and have the Fermi level tied to the valence band's top unless they name the conduction band. Where a strain splits either edge, dipoles and slopes take its mean, while the series takes the highest valence state and the lowest conduction one. Under biaxial strain the crystal is a film on the named plane with a free face, and under uniaxial stress a bar along the named direction with free sides, both by linear elasticity. The values hold only for the printed form and its copies under the host's symmetry. Any form on an unlike site or along an unlike bond wasn't strained, though it can lie close in energy and have slopes of the other sign.", "notes": ["By the search it can also take the charge +1, at which it wasn't strained.", "All the methods share a supercell and k-point that needn't have the host's symmetry. Where an unpaired electron has nearly equal orbitals to choose from, that can pick one or turn the dipole."], "host_crystal": {"space_group": "C2/m", "a_b_c_Å": {"HSE06": [12.279, 3.042, 5.808], "DD-r²SCAN": [12.163, 3.017, 5.77], "r²SCAN": [12.256, 3.04, 5.809]}, "β_in_HSE06_degrees": 103.8, "volume_per_atom_Å3": {"HSE06": 10.53, "DD-r²SCAN": 10.28, "r²SCAN": 10.51}, "bulk_modulus_GPa": {"HSE06": 181, "DD-r²SCAN": 197, "r²SCAN": 181}, "elastic_constants_in_HSE06_GPa": {"C11": 246, "C12": 127, "C13": 135, "C15": -19, "C22": 357, "C23": 81, "C25": 14, "C33": 358, "C35": 8, "C44": 52, "C46": 18, "C55": 76, "C66": 99}, "band_gap_eV": {"HSE06": 4.19, "DD-r²SCAN": 5.74, "r²SCAN": 3.02}, "gap_under_pressure_meV_per_GPa": {"HSE06": 46.3, "DD-r²SCAN": 44.7, "r²SCAN": 45.0, "G₀W₀": 53.8}, "dipole_to_add_per_unit_charge_for_the_conduction_band_in_HSE06_eV": [8.4, 7.8, 9.0, 0.0, -0.6, 0.0]}, "states": [{"charge": 0, "net_spin_μB": 1, "structure_in_HSE06": {"point_group_within_0.04_Å": "m", "in_words": "One Be has 3 O at 1.60 to 1.65 Å, and lies 0.32 Å from a site of Ga, which in the perfect crystal has 4 neighbours at a mean 1.84 Å. The largest moments, in μB, are 0.86 on O.", "nearest_atoms_Å": ["Be 0.00 0.00 0.00", "O 0.84 -1.36 -0.01", "O 0.85 1.36 0.00", "O -1.34 0.00 0.97", "O -0.46 0.00 -1.94"]}, "Bader_charges_and_volumes_in_HSE06": "Be +1.76 e and 1.5 Å³; the perfect host's Ga +2.01 e and 7.7 Å³; the perfect host's O -1.34 e and 12.4 Å³", "elastic_dipole_eV": {"HSE06": [-7.3, -9.5, -4.6, 0.0, 1.0, 0.0], "DD-r²SCAN": [-7.5, -9.6, -4.7, 0.0, 1.3, 0.0], "r²SCAN": [-7.4, -9.5, -7.0, 0.0, 0.7, 0.0]}, "relaxation_volume_Å3": {"HSE06": -6.3, "DD-r²SCAN": -6.0, "r²SCAN": -7.0}, "slopes_of_the_formation_energy": {"meV_per_%_of_biaxial_strain": {"(0 0 1)": {"HSE06": 139, "DD-r²SCAN": 140, "r²SCAN": 124}}, "meV_per_%_of_strain_under_uniaxial_stress": {"[1 0 0]": {"HSE06": 27, "DD-r²SCAN": 28, "r²SCAN": 21}}}}, {"charge": -1, "net_spin_μB": 0, "structure_in_HSE06": {"point_group_within_0.1_Å": "m", "in_words": "One Be has 3 O at 1.64 to 1.67 Å and 1 O at 1.86 Å, and lies on a site of Ga, which in the perfect crystal has 4 neighbours at a mean 1.84 Å.", "nearest_atoms_Å": ["Be 0.00 0.00 0.00", "O 0.85 -1.37 0.29", "O 0.85 1.37 0.29", "O -0.48 0.00 -1.60", "O -1.37 0.00 1.26"]}, "Bader_charges_and_volumes_in_HSE06": "Be +1.76 e and 1.5 Å³", "elastic_dipole_eV": {"HSE06": [-6.6, -9.4, -8.7, 0.0, -0.1, 0.0], "DD-r²SCAN": [-7.0, -9.8, -9.2, 0.0, 0.0, 0.0], "r²SCAN": [-6.4, -9.0, -8.8, 0.0, 0.2, 0.0]}, "relaxation_volume_Å3": {"HSE06": -7.1, "DD-r²SCAN": -6.8, "r²SCAN": -6.9}, "relaxation_volume_with_the_Fermi_level_at_the_conduction_band_Å3": {"HSE06": -14.5, "DD-r²SCAN": -14.0, "r²SCAN": -14.1}, "slopes_of_the_formation_energy": {"meV_per_%_of_biaxial_strain": {"(0 0 1)": {"HSE06": 108, "DD-r²SCAN": 110, "r²SCAN": 98}}, "meV_per_%_of_strain_under_uniaxial_stress": {"[1 0 0]": {"HSE06": 11, "DD-r²SCAN": 12, "r²SCAN": 8}}}}], "levels": [{"transition": "(0/-1)", "above_the_valence_band_eV": {"HSE06": 1.2, "DD-r²SCAN": 2.01, "r²SCAN": 0.4}, "growth_of_its_distance_from_the_valence_band_meV_per_GPa": {"HSE06": -5, "DD-r²SCAN": -5, "r²SCAN": 0}, "growth_of_its_distance_from_the_conduction_band_meV_per_GPa": {"HSE06": 51, "DD-r²SCAN": 50, "r²SCAN": 45}}], "agreement_of_the_methods": "Each of the defect's volumes and slopes has 3 methods. Of the 9 that aren't close to zero, they differ on the sign of 1 (the shift of (0/-1) from the valence band), and their range is a median 12% of the largest size. They differ on the order of the charges' volumes.", "series_in_HSE06": {"hydrostatic_pressure": {"volume_change_%": [-1.5, 0.0, 1.5], "pressure_GPa": [2.8, 0.0, -2.63], "band_gap_eV": [4.316, 4.19, 4.065], "charge_0": {"change_in_formation_energy_meV": [-112, 0, 102], "mean_distance_from_Be_to_its_3_nearest_O_Å": [1.613, 1.617, 1.616]}, "charge_-1": {"change_in_formation_energy_meV": [-124, 0, 114], "mean_distance_from_Be_to_its_3_nearest_O_Å": [1.651, 1.654, 1.654]}, "(0/-1)_above_the_valence_band_eV": [1.192, 1.203, 1.216]}, "biaxial_strain_on_(0 0 1)": {"strain_%": [-2.0, -1.0, 0.0, 1.0, 2.0], "stress_GPa": [-7.17, -3.62, 0.0, 3.62, 7.17], "volume_change_per_unit_strain": 1.39, "band_gap_eV": [4.386, 4.293, 4.19, 4.038, 3.861], "rise_of_the_valence_top_beyond_its_mean_slope_meV": [-2, -1, 0, 41, 98], "charge_0": {"change_in_formation_energy_meV": [-286, -142, 0, 135, 259], "mean_distance_from_Be_to_its_3_nearest_O_Å": [1.579, 1.598, 1.617, 1.635, 1.653]}, "charge_-1": {"change_in_formation_energy_meV": [-219, -108, 0, 63, 102], "mean_distance_from_Be_to_its_3_nearest_O_Å": [1.642, 1.648, 1.654, 1.661, 1.667]}, "(0/-1)_above_the_valence_band_eV": [1.271, 1.237, 1.203, 1.132, 1.047]}, "uniaxial_stress_along_[1 0 0]": {"strain_%": [-1.0, 0.0, 1.0], "stress_GPa": [-1.6, 0.0, 1.59], "volume_change_per_unit_strain": 0.39, "band_gap_eV": [4.221, 4.19, 4.157], "charge_0": {"change_in_formation_energy_meV": [-27, 0, 26], "mean_distance_from_Be_to_its_3_nearest_O_Å": [1.613, 1.617, 1.621]}, "charge_-1": {"change_in_formation_energy_meV": [-11, 0, 7], "mean_distance_from_Be_to_its_3_nearest_O_Å": [1.656, 1.654, 1.652]}, "(0/-1)_above_the_valence_band_eV": [1.219, 1.203, 1.184]}}, "run_times": ["HSE06 relaxation and search for lower states of the perfect supercell, in the DFT code (170 atoms): 29 s on one H200.", "HSE06 relaxation and search for lower states, in the DFT code, 2 runs (170 atoms): 983 to 1,600 s each on 16 vCPUs (AMD EPYC, Intel Xeon).", "HSE06 relaxations and searches for lower states under strain of the perfect supercell, in the DFT code, 2 runs (170 atoms): 53 to 57 s each on one H200.", "HSE06 relaxations and searches for lower states under strain of the perfect supercell, in the DFT code (170 atoms): 91 s on one H100.", "HSE06 relaxations and searches for lower states under strain, in the DFT code, 2 runs (170 atoms): 6,557 to 13,647 s each on 16 vCPUs (AMD EPYC, Intel Xeon).", "DD-r²SCAN relaxation and search for lower states of the perfect supercell, in the DFT code (170 atoms): 42 s on one H200.", "DD-r²SCAN relaxation and search for lower states, in the DFT code, 2 runs (170 atoms): 1,064 to 1,563 s each on 16 vCPUs (AMD EPYC, AMD EPYC 9R45).", "r²SCAN relaxation and search for lower states of the perfect supercell, in the DFT code (170 atoms): 139 s on 8 vCPUs (AMD EPYC).", "r²SCAN relaxation and search for lower states, in the DFT code, 2 runs (170 atoms): 138 to 241 s each on 8 vCPUs (AMD EPYC)."]}